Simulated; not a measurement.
{"formula": "Ba10N5AtBr4", "space_group": "R-3m", "property": "orbital make-up of the electronic states", "method": {"name": "r²SCAN+rVV10, with Löwdin's projections of the states", "program": "our DFT code", "known_error": "In our tests on 61 crystals, our DFT code and VASP agreed within 0.05 eV on a centre and 1 point on a share nine times in ten, but another choice of orbitals often changes a share by 10 to 60% of itself, and typically moves a centre by 0.1 eV, or by 0.3 for an early metal's d and 0.7 for a metal's p."}, "notes": ["Our DFT code projects the states on free atoms' orbitals, made orthogonal by Löwdin's method, and our own script averages over energy, so counts and shares are approximate.", "A shell's centre is the mean energy of the middle 80% of its filled states, over all its element's atoms, and its marks are the means around their 10% and 90% points. Its count includes its share of the bonds, so a formally empty shell has one too.", "What a shell has below the lowest energy that is counted, as in the 2s bands of N, O and F, is left out, so its count can be short.", "Energies are from the valence-band top, and states are counted down to −12 eV, or −17 for Ba 5p. A shell may have gaps between its marks, so its centre is a mean and needn't be a level. Weight in a distant band can pull a mark far out, and the centre too.", "The shares of the highest filled and the lowest empty state are means over any states that are degenerate with them. Those within 0.3 eV can differ, since a flatter band nearby can outweigh that state.", "The rest of the states lies in shells that aren't named, such as most elements' outer s, or in no orbital, as between the atoms. Most metals' empty p shells aren't projected on, so their neighbours' counts and shares take in part of that weight.", "The empty d shell of Ba is projected on for the shares, and not for the counts.", "The d shell of Ba is wide enough to take in part of the neighbours' states, so its weight in the filled states can be too high.", "These states are calculated without spin–orbit coupling, which would split At 6p, Ba 5p and Br 4p.", "The remaining notes are on the crystal's structure and ground state.", "Nearly all the compounds of At from which the hull is built are copies of like elements' compounds, so a missing competing phase is likelier than usual.", "Spin–orbit coupling, left out unless a result names it, is strong in At. In our r²SCAN tests it raised four astatides' formation energies by 0.2 eV per At atom, lowered KAtF₄'s by as much, and narrowed the astatides' gaps by up to 0.9 eV.", "The gap in r²SCAN+rVV10 is typically 20 to 30% too narrow, by our tests."], "values": {"filled_shells": {"Ba 5p": {"electrons_per_atom": 6.0, "centre_eV": -12.66, "lower_mark_eV": -13.7, "upper_mark_eV": -11.7}, "N 2p": {"electrons_per_atom": 4.8, "centre_eV": -0.51, "lower_mark_eV": -0.9, "upper_mark_eV": -0.2}, "At 6p": {"electrons_per_atom": 5.6, "centre_eV": -2.88, "lower_mark_eV": -3.8, "upper_mark_eV": -1.5}, "Br 4p": {"electrons_per_atom": 5.7, "centre_eV": -4.2, "lower_mark_eV": -4.7, "upper_mark_eV": -3.6}}, "shares_within_0.3_eV_of_the_valence_band_top_percent": {"N 2p": 73, "Ba 5d": 18, "Br 4p": 1, "the rest": 8}, "shares_within_0.3_eV_of_the_conduction_band_bottom_percent": {"Ba 5d": 95, "N 2p": 1, "Br 4p": 1, "the rest": 4}, "shares_of_the_highest_filled_state_percent": {"N 2p": 77, "Ba 5d": 11, "Br 4p": 3, "At 6p": 1, "the rest": 9}, "shares_of_the_lowest_empty_state_percent": {"Ba 5d": 96, "the rest": 4}}, "structure": {"cell": {"a": 4.131, "c": 119.712}, "sites": [["Ba", "6c", 0, 0, 0.0533], ["Ba", "6c", 0, 0, 0.1432], ["Ba", "6c", 0, 0, 0.2557], ["Ba", "6c", 0, 0, 0.3455], ["Ba", "6c", 0, 0, 0.4522], ["N", "3a", 0, 0, 0], ["N", "6c", 0, 0, 0.2024], ["N", "6c", 0, 0, 0.3988], ["At", "3b", 0, 0, 0.5], ["Br", "6c", 0, 0, 0.0983], ["Br", "6c", 0, 0, 0.3006]], "relaxed_in": "r²SCAN+rVV10", "starting_structure": "a guess, made by putting other elements into another crystal's structure, with its cell estimated from like compounds, by learned potentials and a fit to DFT's volumes"}, "ground_state": {"method": "r²SCAN+rVV10", "program": "our DFT code", "energy_above_hull_meV_per_atom": 7, "magnetic_order": "none"}, "notes_on_the_results": {"notes": ["The highest energy at which Ba 5p holds most of the states is −12.16 eV, and the next band begins 1.45 eV above that."]}, "run_times": {"this_property": ["Our DFT code, r²SCAN+rVV10 single point with density of states, 2 runs (20 atoms, 7×7×7 k-mesh, 16×16×16 k-mesh for the density of states): 7.5 to 11 min each on 16 vCPUs (Intel Xeon).", "Of these, the runs added for the analysis of the shells (methods run: r²SCAN+rVV10) used 2.0 vCPU-hours.", "Of these, the runs added for the analysis of the band edges (methods run: r²SCAN+rVV10) used 3.0 vCPU-hours.", "A calculation may also rest on runs that weren't added for it."]}}